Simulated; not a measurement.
{"material": "C2/m BiSe₂(100) on R-3m Ba₃Nb₂O₈(01-12)", "family": "junctions of semiconductors and insulators", "design": {"substrate": "Ba3Nb2O8", "film": "BiSe2", "fit": 1}, "method": "One abrupt interface between two stoichiometric slabs in vacuum, at 0 K, with the film strained to the substrate. Indices are on the axes of each space group's standard setting. Each crystal was relaxed beforehand in r²SCAN+rVV10 in VASP. The learned potential PET-MAD ranked its faces and endings, and with D3 chose the arrangement, and but for magnetic metals and some other magnets set the film's thinning and inner displacements and each slab's far face, which DFT holds as they are. r²SCAN+rVV10 in our DFT code (PAW, 480 eV, dipole correction) relaxed up to 6 Å on each side of the interface, and the same atoms of each slab alone, for up to three pairs of endings. The values are those of the pair with the highest work of separation less the cost of its two cuts, which is the potential's less what the bare slabs gain in DFT. Band edges are those of the unstrained bulk crystals in HSE06, plus any spin–orbit shift, lined up by the atoms' potentials in each slab's middle, and followed to the interface along any field there. The spin–orbit shifts of BiSe₂ are HSE06's own, on that build. They're how far the whole zone's edges move, against the mean potential, when the coupling is turned on. The spin–orbit shifts of Ba₃Nb₂O₈ are from r²SCAN in VASP.", "check_against_measurements": {"summary": "The valence offsets were compared with published measurements on 103 pairs, whatever face was measured, and the conduction offsets on 40, many of them derived from measured gaps. They were 0.91 and 0.93 eV off (root mean square). Half of the valence offsets were within 0.38 eV, but 19 missed by over 1 eV, and the worst by 3.9 eV. Sorted afterwards, those with a face that is said to be made neutral by a partly filled plane, or with a warning of a field, did no better than predicting no change, and those with a gap of over 6 eV were about 1.2 eV off. The work and the dipole are unchecked. About a fifth of the library was added after this comparison: most of its magnets, ordered alloys and semimetals, every crystal of over 24 atoms, and those with Pr, Nd or a noble gas.", "properties": {"valence offset": {"bar": "missed, with a mean error in a change of 0.92 eV, against a bar of 0.35 and 1.76 for predicting no change", "least_change_taken_as_resolved": "0.95 eV"}, "conduction offset": {"bar": "missed, with a mean error in a change of 0.70 eV, against a bar of 0.35 and 1.42 for predicting no change", "least_change_taken_as_resolved": "0.95 eV"}}}, "known_limit": "Our DFT code often warns that a k-mesh, which is shifted off Γ, lacks the crystal's symmetry. For 107 bulk crystals with that warning, the HSE06 gaps were within 0.1 eV of VASP's. Its effect on the slabs is untested.", "warnings": ["Nothing tests how far the two crystals would react in time, or whether this interface could be grown. Other faces, endings or oxygen contents can give very different values."], "caution": "Some of these results are doubtful; see the notes after them.", "substrate": {"formula": "Ba3Nb2O8", "space_group": "R-3m", "lattice_lengths_A": [6.006, 6.006, 21.349], "face": "(01-12)", "cells_in_the_ending": 1, "outer_planes_before_relaxing": "O, BaO at 0.4 Å, Nb at 1.3 Å, BaO₂ at 2.1 Å", "on_the_relaxed_bare_face": "each element's outermost atom lies at a depth of 0.0 Å for O, 0.6 Å for Ba and 1.4 Å for Nb", "hse06_gap_eV": 6.19, "r2scan_rvv10_gap_without_spin_orbit_coupling_eV": 5.24, "spin_orbit_coupling_included": true, "bare_ionisation_energy_eV": 6.85, "bare_electron_affinity_eV": 0.66}, "film": {"formula": "BiSe2", "space_group": "C2/m", "lattice_lengths_A": [16.756, 4.162, 12.138], "face": "(100)", "cells_in_the_ending": 1, "outer_planes_before_relaxing": "BiSe, Se at 0.7 Å, Bi at 1.3 Å, Se at 1.7 Å", "on_the_relaxed_bare_face": "each element's outermost atom lies at a depth of 0.0 Å for Se and 0.2 Å for Bi", "note": "The lattice lengths are the unstrained crystal's, and the bare levels the strained film's.", "hse06_gap_eV": 0.7, "r2scan_rvv10_gap_without_spin_orbit_coupling_eV": 1.05, "spin_orbit_coupling_included": true, "bare_ionisation_energy_eV": 5.39, "bare_electron_affinity_eV": 4.69}, "fit": "2 cells of BiSe₂(100) on 2 of Ba₃Nb₂O₈(01-12), with [010] along [01-1-1], in 95.1 Å² and 200 atoms; the film is strained by −1.0% and −4.9% in the plane and +2.2% along its normal", "values": {"valence_offset_eV": 2.18, "conduction_offset_eV": -3.31, "work_of_separation_J_per_m2": 0.6, "shortest_distance_across_A": 2.26, "interface_dipole_eV": 0.73, "alignment": "straddling (type I), with the lower conduction edge in BiSe₂ and the higher valence edge in BiSe₂"}, "standard_errors": {}, "definitions": {"valence_offset_eV": "The film's valence edge less the substrate's.", "conduction_offset_eV": "The film's conduction edge less the substrate's.", "work_of_separation_J_per_m2": "The energy to part the interface into two relaxed slabs, with the film still strained.", "shortest_distance_across_A": "The shortest distance between an atom of the substrate and one of the film.", "interface_dipole_eV": "How far joining raises the film's levels against the substrate's, from where a common vacuum level puts them."}, "search": ["the learned potential PET-MAD, with D3's dispersion, relaxed 32 placings, and has a work of separation of 0.61 J/m² for this one", "Ba₃Nb₂O₈ ends, before relaxing and in one cell of its face, in O, BaO at 0.4 Å, Nb at 1.3 Å, BaO₂ at 2.1 Å", "BiSe₂ ends, before relaxing and in one cell of its face, in BiSe, Se at 0.7 Å, Bi at 1.3 Å, Se at 1.7 Å"], "other_endings": [], "bonding": "shortest distance across 2.26 Å (Bi–O, the film's atom first); contacts within 1.17 times their covalent radii and 0.7 Å of both atoms' shortest: Bi–O 2.1 per nm² at 2.26–2.33 Å, Se–Ba 5.3 per nm² at 3.22–3.76 Å", "structure": {"cell_A": [[0.0, 7.916, 0.0], [-12.012, 0.0, 0.0], [0.0, 0.0, 60.48]], "symbols": "O Ba O Nb O O Ba O O Nb O Ba O O Ba O Nb O O Ba O O Nb O Ba O O Ba O Nb O O Ba O O Nb O Ba O O Ba O Nb O O Ba O O Nb O Ba O O Ba O Nb O O Ba O O Nb O Ba O O Ba O Nb O O Ba O O Nb O Ba O O Ba O Nb O O Ba O O Nb O Ba O O Ba O Nb O O Ba O O Nb O Ba O Se Bi Se Bi Se Se Se Se Bi Se Bi Se Se Bi Se Bi Se Se Se Se Bi Se Bi Se Se Bi Se Bi Se Se Se Se Bi Se Bi Se Se Bi Se Bi Se Se Se Se Bi Se Bi Se Se Bi Se Bi Se Se Se Se Bi Se Bi Se Se Bi Se Bi Se Se Se Se Bi Se Bi Se Se Bi Se Bi Se Se Se Se Bi Se Bi Se Se Bi Se Bi Se Se Se Se Bi Se Bi Se", "substrate_atoms": 104, "positions_from_the_learned_potential_A": [[-6.55, 5.89, 6.86], [-2.87, 4.95, 7.44], [-0.54, 0.85, 7.83], [-6.05, 7.05, 8.19], [-4.35, 3.4, 9.02], [-1.54, 3.59, 9.16], [-2.75, 1.13, 9.3], [-1.22, 6.67, 9.6], [-4.22, 6.82, 8.66], [-5.92, 3.26, 10.01], [-6.07, 1.65, 10.91], [-2.98, 5.16, 11.05], [-5.77, 4.55, 11.32], [-3.07, 7.82, 11.66], [-6.01, 7.22, 12.02], [-2.96, 2.88, 12.22], [-3.0, 1.22, 12.98], [-1.5, 5.68, 13.69], [-4.51, 5.68, 13.69], [-6.01, 3.36, 13.87], [-4.51, 1.04, 14.04], [-1.5, 1.04, 14.04], [-3.0, 5.5, 14.75], [-3.0, 3.85, 15.56], [-0.0, 7.45, 15.73], [-3.0, 6.83, 16.04], [-6.01, 2.17, 16.37], [-3.0, 1.55, 16.68], [-0.0, 5.15, 16.85], [-6.01, 3.49, 17.66], [-4.5, 0.05, 18.37], [-1.51, 0.05, 18.37], [-3.0, 5.64, 18.54], [-1.51, 3.31, 18.71], [-4.5, 3.31, 18.71], [-6.01, 7.78, 19.43], [-6.01, 6.05, 20.01], [-2.99, 1.84, 20.39], [-6.13, 1.09, 20.84], [-2.8, 4.45, 21.05], [-6.04, 3.88, 21.34], [-2.87, 7.35, 21.15], [-2.92, 5.87, 22.23], [-1.26, 2.11, 23.37], [-4.34, 2.43, 22.88], [-5.98, 0.11, 23.44], [-4.58, 5.71, 23.03], [-1.38, 5.72, 23.28], [-3.0, 1.96, 24.09], [-3.54, 0.28, 24.55], [-0.43, 4.17, 25.09], [-3.03, 3.28, 25.38], [-0.55, 5.89, 6.86], [-8.88, 4.95, 7.44], [-6.55, 0.85, 7.83], [-0.05, 7.05, 8.19], [-10.35, 3.4, 9.02], [-7.54, 3.59, 9.16], [-8.75, 1.13, 9.3], [-7.22, 6.67, 9.6], [-10.22, 6.82, 8.66], [-11.93, 3.26, 10.01], [-0.06, 1.65, 10.91], [-8.99, 5.16, 11.05], [-11.78, 4.55, 11.32], [-9.08, 7.82, 11.66], [-0.0, 7.22, 12.02], [-8.97, 2.88, 12.22], [-9.01, 1.22, 12.98], [-7.5, 5.68, 13.69], [-10.52, 5.68, 13.69], [-12.01, 3.36, 13.87], [-10.52, 1.04, 14.04], [-7.5, 1.04, 14.04], [-9.01, 5.5, 14.75], [-9.01, 3.85, 15.56], [-6.01, 7.45, 15.73], [-9.01, 6.83, 16.04], [-12.01, 2.17, 16.37], [-9.01, 1.55, 16.68], [-6.01, 5.15, 16.85], [-12.01, 3.49, 17.66], [-10.5, 0.05, 18.37], [-7.51, 0.05, 18.37], [-9.01, 5.64, 18.54], [-7.51, 3.31, 18.71], [-10.5, 3.31, 18.71], [-12.01, 7.78, 19.43], [-11.94, 6.1, 20.18], [-9.02, 1.75, 20.39], [-12.01, 1.18, 20.73], [-8.82, 4.45, 21.06], [-11.97, 3.83, 21.4], [-9.25, 7.37, 21.63], [-8.96, 5.71, 22.41], [-7.32, 2.72, 23.59], [-10.2, 2.22, 22.85], [-11.7, 7.82, 23.12], [-10.52, 5.3, 23.33], [-7.36, 5.7, 23.34], [-9.01, 2.31, 24.23], [-8.83, 0.56, 24.86], [-5.52, 4.29, 24.89], [-9.78, 3.27, 25.64], [-8.03, 3.99, 53.62], [-4.32, 3.99, 53.4], [-2.48, 5.97, 53.16], [-8.68, 5.98, 51.79], [-10.91, 0.01, 51.71], [-4.6, 3.18, 50.87], [-6.64, 0.02, 49.96], [-11.79, 3.92, 49.51], [-1.85, 5.9, 48.99], [-9.05, 5.84, 48.35], [-6.38, 5.91, 47.77], [-3.55, 3.92, 47.56], [-0.54, 5.87, 46.59], [-9.72, 7.85, 46.37], [-7.06, 3.93, 45.76], [-2.17, 3.91, 45.17], [-4.28, 5.86, 44.82], [-9.48, 5.89, 44.15], [-11.66, 5.89, 43.19], [-4.85, 5.92, 42.53], [-6.95, 3.92, 42.17], [-2.06, 7.85, 41.58], [-11.42, 3.93, 40.97], [-8.58, 5.9, 40.76], [-5.58, 3.9, 39.79], [-2.74, 5.87, 39.57], [-0.09, 5.91, 38.96], [-7.21, 5.89, 38.37], [-9.32, 7.84, 38.02], [-2.51, 3.92, 37.35], [-4.68, 7.87, 36.39], [-9.89, 3.94, 35.73], [-11.99, 5.9, 35.37], [-7.1, 5.87, 34.78], [-4.44, 5.91, 34.17], [-1.61, 3.92, 33.96], [-10.61, 5.87, 32.99], [-7.78, 7.85, 32.77], [-5.13, 3.98, 32.16], [-0.33, 3.89, 31.41], [-2.4, 5.87, 30.97], [-7.61, 5.88, 30.59], [-9.68, 6.58, 29.65], [-3.37, 5.83, 28.79], [-5.56, 3.67, 29.13], [-11.3, 6.86, 26.71], [-9.76, 4.56, 27.64], [-6.9, 6.26, 27.03], [-8.03, 0.03, 53.62], [-4.32, 0.03, 53.4], [-2.48, 2.02, 53.16], [-8.68, 2.02, 51.79], [-10.91, 3.96, 51.71], [-4.6, 7.14, 50.87], [-6.64, 3.97, 49.96], [-11.79, 7.88, 49.51], [-1.85, 1.94, 48.99], [-9.05, 1.88, 48.35], [-6.38, 1.96, 47.77], [-3.55, 7.88, 47.56], [-0.54, 1.92, 46.59], [-9.72, 3.89, 46.37], [-7.06, 7.89, 45.76], [-2.17, 7.87, 45.17], [-4.28, 1.91, 44.82], [-9.48, 1.94, 44.15], [-11.66, 1.93, 43.19], [-4.85, 1.96, 42.53], [-6.95, 7.88, 42.17], [-2.06, 3.89, 41.58], [-11.42, 7.89, 40.97], [-8.58, 1.94, 40.76], [-5.58, 7.85, 39.79], [-2.74, 1.91, 39.57], [-0.09, 1.95, 38.96], [-7.21, 1.93, 38.37], [-9.32, 3.88, 38.02], [-2.51, 7.87, 37.35], [-4.68, 3.91, 36.39], [-9.89, 7.89, 35.73], [-11.99, 1.94, 35.37], [-7.1, 1.91, 34.78], [-4.44, 1.96, 34.17], [-1.61, 7.88, 33.96], [-10.61, 1.92, 32.99], [-7.78, 3.89, 32.77], [-5.1, 7.87, 32.19], [-0.19, 7.85, 31.62], [-2.39, 1.94, 31.2], [-7.54, 1.87, 30.51], [-9.9, 2.38, 29.45], [-3.38, 1.93, 29.04], [-5.54, 7.8, 29.0], [-0.1, 3.36, 28.34], [-9.0, 0.28, 27.13], [-6.13, 1.9, 27.06]], "relaxed_positions_A": [[-6.55, 5.89, 6.86], [-2.87, 4.95, 7.44], [-0.54, 0.85, 7.83], [-6.05, 7.05, 8.19], [-4.35, 3.4, 9.02], [-1.54, 3.59, 9.16], [-2.75, 1.13, 9.3], [-1.22, 6.67, 9.6], [-4.22, 6.82, 8.66], [-5.92, 3.26, 10.01], [-6.07, 1.65, 10.91], [-2.98, 5.16, 11.05], [-5.77, 4.55, 11.32], [-3.07, 7.82, 11.66], [-6.01, 7.22, 12.02], [-2.96, 2.88, 12.22], [-3.0, 1.22, 12.98], [-1.5, 5.68, 13.69], [-4.51, 5.68, 13.69], [-6.01, 3.36, 13.87], [-4.51, 1.04, 14.04], [-1.5, 1.04, 14.04], [-3.0, 5.5, 14.75], [-3.0, 3.85, 15.56], [0.0, 7.45, 15.73], [-3.0, 6.83, 16.04], [-6.01, 2.17, 16.37], [-3.0, 1.55, 16.68], [0.0, 5.15, 16.85], [-6.01, 3.49, 17.66], [-4.5, 0.05, 18.37], [-1.51, 0.05, 18.37], [-3.0, 5.64, 18.54], [-1.51, 3.31, 18.71], [-4.5, 3.31, 18.71], [-6.01, 7.78, 19.43], [-6.01, 6.06, 20.03], [-2.99, 1.84, 20.37], [-6.12, 1.1, 20.83], [-2.81, 4.45, 21.06], [-6.04, 3.87, 21.32], [-2.81, 7.36, 21.2], [-2.92, 5.85, 22.24], [-1.28, 2.12, 23.32], [-4.36, 2.43, 22.9], [-5.99, 0.09, 23.38], [-4.6, 5.7, 23.02], [-1.39, 5.67, 23.3], [-3.0, 1.93, 24.07], [-3.49, 0.22, 24.49], [-0.44, 4.12, 25.08], [-3.04, 3.23, 25.38], [-0.55, 5.89, 6.86], [-8.88, 4.95, 7.44], [-6.55, 0.85, 7.83], [-0.05, 7.05, 8.19], [-10.35, 3.4, 9.02], [-7.54, 3.59, 9.16], [-8.75, 1.13, 9.3], [-7.22, 6.67, 9.6], [-10.22, 6.82, 8.66], [-11.93, 3.26, 10.01], [-0.06, 1.65, 10.91], [-8.99, 5.16, 11.05], [-11.78, 4.55, 11.32], [-9.08, 7.82, 11.66], [-0.0, 7.22, 12.02], [-8.97, 2.88, 12.22], [-9.01, 1.22, 12.98], [-7.5, 5.68, 13.69], [-10.52, 5.68, 13.69], [-12.01, 3.36, 13.87], [-10.52, 1.04, 14.04], [-7.5, 1.04, 14.04], [-9.01, 5.5, 14.75], [-9.01, 3.85, 15.56], [-6.01, 7.45, 15.73], [-9.01, 6.83, 16.04], [-12.01, 2.17, 16.37], [-9.01, 1.55, 16.68], [-6.01, 5.15, 16.85], [-12.01, 3.49, 17.66], [-10.5, 0.05, 18.37], [-7.51, 0.05, 18.37], [-9.01, 5.64, 18.54], [-7.51, 3.31, 18.71], [-10.5, 3.31, 18.71], [-12.01, 7.78, 19.43], [-11.92, 6.13, 20.23], [-9.03, 1.75, 20.39], [-11.98, 1.2, 20.71], [-8.83, 4.43, 21.08], [-11.97, 3.83, 21.4], [-9.22, 7.37, 21.68], [-8.96, 5.7, 22.44], [-7.34, 2.7, 23.59], [-10.21, 2.19, 22.9], [-11.75, 7.79, 23.05], [-10.52, 5.29, 23.35], [-7.38, 5.67, 23.39], [-9.01, 2.27, 24.27], [-8.78, 0.53, 24.9], [-5.51, 4.26, 24.86], [-9.77, 3.23, 25.69], [-8.04, 4.01, 53.64], [-4.33, 4.0, 53.42], [-2.49, 5.99, 53.17], [-8.69, 6.0, 51.81], [-10.93, 0.02, 51.73], [-4.61, 3.19, 50.88], [-6.65, 0.03, 49.98], [-11.8, 3.93, 49.52], [-1.86, 5.91, 49.01], [-9.06, 5.85, 48.37], [-6.39, 5.93, 47.79], [-3.56, 3.94, 47.57], [-0.55, 5.89, 46.6], [-9.73, 7.86, 46.38], [-7.07, 3.95, 45.78], [-2.19, 3.93, 45.18], [-4.29, 5.88, 44.83], [-9.49, 5.91, 44.16], [-11.67, 5.91, 43.21], [-4.86, 5.93, 42.54], [-6.97, 3.93, 42.19], [-2.07, 7.86, 41.59], [-11.43, 3.95, 40.99], [-8.6, 5.92, 40.77], [-5.59, 3.91, 39.8], [-2.75, 5.88, 39.58], [-0.1, 5.93, 38.98], [-7.22, 5.9, 38.38], [-9.33, 7.86, 38.03], [-2.52, 3.93, 37.36], [-4.69, 7.89, 36.41], [-9.9, 3.95, 35.74], [-12.0, 5.91, 35.39], [-7.11, 5.88, 34.79], [-4.45, 5.93, 34.19], [-1.62, 3.94, 33.97], [-10.63, 5.89, 33.0], [-7.79, 7.86, 32.79], [-5.13, 3.97, 32.19], [-0.36, 3.91, 31.37], [-2.42, 5.91, 30.95], [-7.63, 5.9, 30.63], [-9.71, 6.55, 29.69], [-3.36, 5.84, 28.76], [-5.58, 3.64, 29.1], [-11.3, 6.91, 26.68], [-9.81, 4.5, 27.64], [-6.87, 6.15, 27.09], [-8.04, 0.05, 53.64], [-4.33, 0.04, 53.42], [-2.49, 2.03, 53.17], [-8.69, 2.04, 51.81], [-10.93, 3.98, 51.73], [-4.61, 7.15, 50.88], [-6.65, 3.99, 49.98], [-11.8, 7.89, 49.52], [-1.86, 1.95, 49.01], [-9.06, 1.89, 48.37], [-6.39, 1.97, 47.79], [-3.56, 7.9, 47.57], [-0.55, 1.93, 46.6], [-9.73, 3.9, 46.38], [-7.07, 7.91, 45.78], [-2.19, 7.88, 45.18], [-4.29, 1.92, 44.83], [-9.49, 1.95, 44.16], [-11.67, 1.95, 43.21], [-4.86, 1.97, 42.54], [-6.97, 7.89, 42.19], [-2.07, 3.9, 41.59], [-11.43, 7.91, 40.99], [-8.6, 1.96, 40.77], [-5.59, 7.87, 39.8], [-2.75, 1.92, 39.58], [-0.1, 1.97, 38.98], [-7.22, 1.95, 38.38], [-9.33, 3.9, 38.03], [-2.52, 7.89, 37.36], [-4.69, 3.93, 36.41], [-9.9, 7.91, 35.74], [-12.0, 1.95, 35.39], [-7.11, 1.92, 34.79], [-4.45, 1.97, 34.19], [-1.62, 7.9, 33.97], [-10.63, 1.93, 33.0], [-7.79, 3.9, 32.79], [-5.1, 7.89, 32.23], [-0.18, 7.86, 31.64], [-2.39, 1.94, 31.22], [-7.56, 1.9, 30.52], [-9.89, 2.35, 29.47], [-3.37, 1.91, 29.06], [-5.53, 7.75, 29.01], [-0.15, 3.32, 28.35], [-8.98, 0.22, 27.13], [-6.04, 1.84, 27.05]], "largest_force_eV_per_A": 0.04}, "notes_on_the_results": {"warnings": ["The joined cell has rearranged, moving an atom of Se in BiSe₂ by 1.8 Å, and another search could end elsewhere.", "Alone, the slab of BiSe₂ has rearranged, moving an atom of Bi by 1.9 Å. Its bare levels are that slab's, and the work is measured against it.", "The comparison with measurements had no search of the whole zone, and took every spin–orbit shift from r²SCAN, so it doesn't test how the edges of BiSe₂ are found here."]}, "run_times": ["structure search with the learned potential PET-MAD and D3 (200 atoms): 701 s on 16 vCPUs (AMD EPYC).", "r²SCAN+rVV10 potentials and edges of a bulk crystal in our DFT code, 2 runs (12 to 13 atoms): 6 to 14 s each on 16 vCPUs (AMD EPYC).", "HSE06 band edges of a bulk crystal in our DFT code, 2 runs (12 to 13 atoms): 11 to 15 s each on 16 vCPUs (AMD EPYC).", "r²SCAN+rVV10 relaxation of a slab in our DFT code, 3 runs (96 to 200 atoms): 68 to 1,123 s each on 16 vCPUs (AMD EPYC, Intel Xeon).", "r²SCAN+rVV10 single point of a slab in our DFT code, 3 runs (96 to 200 atoms): 74 to 1,113 s each on 16 vCPUs (AMD EPYC, Intel Xeon).", "HSE06 band edges of Ba₃Nb₂O₈, at listed points and over the zone, in our DFT code (13 atoms): 20 s on 16 vCPUs (AMD EPYC).", "HSE06 band edges of BiSe₂, at listed points and over the zone, in our DFT code (12 atoms): 23 s on 16 vCPUs (AMD EPYC).", "HSE06 band edges of BiSe₂ over the zone, without and with spin–orbit coupling, each started from r²SCAN, in our DFT code (12 atoms): 514 s on 16 vCPUs (Intel Xeon)."]}